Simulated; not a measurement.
{"material": "P3₁21 BaZnO₂(10-10) on Fd-3m Si(111)", "family": "junctions of semiconductors and insulators", "design": {"substrate": "Si", "film": "BaZnO2", "fit": 1}, "method": "One abrupt interface between two stoichiometric slabs in vacuum, at 0 K, with the film strained to the substrate. Indices are on the axes of each space group's standard setting. Each crystal was relaxed beforehand in r²SCAN+rVV10 in VASP. The learned potential PET-MAD ranked its faces and endings, and with D3 chose the arrangement, and but for magnetic metals and some other magnets set the film's thinning and inner displacements and each slab's far face, which DFT holds as they are. r²SCAN+rVV10 in our DFT code (PAW, 480 eV, dipole correction) relaxed up to 6 Å on each side of the interface, and the same atoms of each slab alone, for up to three pairs of endings. The values are those of the pair with the highest work of separation less the cost of its two cuts, which is the potential's less what the bare slabs gain in DFT. Band edges are those of the unstrained bulk crystals in HSE06, plus any spin–orbit shift from r²SCAN in VASP, lined up by the atoms' potentials in each slab's middle, and followed to the interface along any field there.", "check_against_measurements": {"summary": "The valence offsets were compared with published measurements on 103 pairs, whatever face was measured, and the conduction offsets on 40, many of them derived from measured gaps. They were 0.91 and 0.93 eV off (root mean square). Half of the valence offsets were within 0.38 eV, but 19 missed by over 1 eV, and the worst by 3.9 eV. Sorted afterwards, those with a face that is said to be made neutral by a partly filled plane, or with a warning of a field, did no better than predicting no change, and those with a gap of over 6 eV were about 1.2 eV off. The work and the dipole are unchecked. About a fifth of the library was added after this comparison: most of its magnets, ordered alloys and semimetals, every crystal of over 24 atoms, and those with Pr, Nd or a noble gas.", "properties": {"valence offset": {"bar": "missed, with a mean error in a change of 0.92 eV, against a bar of 0.35 and 1.76 for predicting no change", "least_change_taken_as_resolved": "0.95 eV"}, "conduction offset": {"bar": "missed, with a mean error in a change of 0.70 eV, against a bar of 0.35 and 1.42 for predicting no change", "least_change_taken_as_resolved": "0.95 eV"}}}, "warnings": ["Nothing tests how far the two crystals would react in time, or whether this interface could be grown. Other faces, endings or oxygen contents can give very different values."], "caution": "Some of these results are doubtful; see the notes after them.", "substrate": {"formula": "Si", "space_group": "Fd-3m", "lattice_lengths_A": [5.431, 5.431, 5.431], "face": "(111)", "cells_in_the_ending": 1, "outer_planes_before_relaxing": "Si, Si at 0.8 Å", "hse06_gap_eV": 1.12, "r2scan_rvv10_gap_without_spin_orbit_coupling_eV": 0.72, "spin_orbit_coupling_included": false}, "film": {"formula": "BaZnO2", "space_group": "P3_121", "lattice_lengths_A": [5.863, 5.863, 6.701], "face": "(10-10)", "cells_in_the_ending": 1, "outer_planes_before_relaxing": "ZnO, ZnO at 0.8 Å, BaO at 1.3 Å, O at 2.3 Å", "on_the_relaxed_bare_face": "each element's outermost atom lies at a depth of 0.0 Å for O, 0.3 Å for Zn and 1.2 Å for Ba", "note": "The lattice lengths are the unstrained crystal's, and the bare levels the strained film's.", "hse06_gap_eV": 3.98, "r2scan_rvv10_gap_without_spin_orbit_coupling_eV": 2.82, "spin_orbit_coupling_included": true}, "fit": "2 cells of BaZnO₂(10-10) on 6 of Si(111), with [0001] along [1-21], in 76.6 Å² and 198 atoms; the film is strained by −0.7% and −1.7% in the plane and +1.6% along its normal", "values": {"valence_offset_eV": -2.24, "conduction_offset_eV": 0.63, "shortest_distance_across_A": 1.64, "alignment": "straddling (type I), with the lower conduction edge in Si and the higher valence edge in Si"}, "standard_errors": {}, "definitions": {"valence_offset_eV": "The film's valence edge less the substrate's.", "conduction_offset_eV": "The film's conduction edge less the substrate's.", "shortest_distance_across_A": "The shortest distance between an atom of the substrate and one of the film."}, "search": ["the learned potential PET-MAD, with D3's dispersion, relaxed 48 placings of 3 pairs of endings, and has a work of separation of 2.25 J/m² for this one", "Si ends, before relaxing and in one cell of its face, in Si, Si at 0.8 Å", "BaZnO₂ ends, before relaxing and in one cell of its face, in ZnO, ZnO at 0.8 Å, BaO at 1.3 Å, O at 2.3 Å", "the far face of Si, away from the interface, is capped with hydrogen, which the count of atoms includes", "BaZnO₂ is chiral, and the search may have laid it in either hand"], "bonding": "shortest distance across 1.64 Å (O–Si, the film's atom first); contacts within 1.17 times their covalent radii and 0.7 Å of both atoms' shortest: O–Si 3.9 per nm² at 1.64–1.71 Å, Zn–Si 3.9 per nm² at 2.36–2.65 Å, Ba–Si 1.3 per nm² at 3.50 Å", "structure": {"cell_A": [[0.0, 6.652, 0.0], [-11.521, 0.0, 0.0], [0.0, 0.0, 60.48]], "symbols": "Si Si Si Si Si Si Si Si Si Si Si Si Si Si Si Si H Si Si Si Si Si Si Si Si Si Si Si Si Si Si Si Si H Si Si Si Si Si Si Si Si Si Si Si Si Si Si Si Si H Si Si Si Si Si Si Si Si Si Si Si Si Si Si Si Si H Si Si Si Si Si Si Si Si Si Si Si Si Si Si Si Si H Si Si Si Si Si Si Si Si Si Si Si Si Si Si Si Si H Ba O O Ba Zn O O Ba Zn O O Zn Ba O O Ba Zn O O Ba Zn O O Zn Ba O O Ba Zn O O Ba Zn O O Zn Ba O O Ba Zn O O Ba Zn O O Zn Ba O O Ba Zn O O Ba Zn O O Zn Ba O O Ba Zn O O Ba Zn O O Zn Ba O O Ba Zn O O Ba Zn O O Zn Ba O O Ba Zn O O Ba Zn O O Zn", "substrate_atoms": 102, "positions_from_the_learned_potential_A": [[-7.67, 0.0, 8.72], [-5.75, 1.11, 9.47], [-5.75, 1.11, 11.82], [-7.67, 2.22, 12.6], [-7.68, 2.22, 14.95], [-7.68, -0.0, 15.73], [-7.68, -0.0, 18.08], [-5.76, 1.11, 18.87], [-5.76, 1.11, 21.22], [-7.68, 2.22, 22.0], [-7.68, 2.22, 24.36], [-7.68, -0.0, 25.14], [-7.67, 6.63, 27.46], [-5.74, 1.12, 28.11], [-5.74, 1.09, 30.39], [-7.58, 2.22, 31.32], [-7.67, 0.01, 7.22], [-9.59, 3.33, 8.72], [-7.67, 4.44, 9.47], [-7.67, 4.44, 11.82], [-9.59, 5.55, 12.6], [-9.6, 5.54, 14.95], [-9.6, 3.33, 15.73], [-9.6, 3.33, 18.08], [-7.68, 4.43, 18.87], [-7.68, 4.43, 21.22], [-9.6, 5.54, 22.0], [-9.6, 5.54, 24.36], [-9.6, 3.33, 25.14], [-9.62, 3.33, 27.5], [-7.7, 4.43, 28.28], [-7.71, 4.47, 30.64], [-9.68, 5.5, 31.4], [-9.59, 3.33, 7.22], [-3.83, 0.0, 8.72], [-1.91, 1.11, 9.47], [-1.91, 1.11, 11.82], [-3.83, 2.22, 12.6], [-3.84, 2.22, 14.95], [-3.84, -0.0, 15.73], [-3.84, -0.0, 18.08], [-1.92, 1.11, 18.87], [-1.92, 1.11, 21.22], [-3.84, 2.22, 22.0], [-3.84, 2.22, 24.36], [-3.84, -0.0, 25.14], [-3.78, 6.65, 27.51], [-1.89, 1.11, 28.47], [-1.94, 1.04, 30.99], [-4.0, 2.21, 31.46], [-3.83, 0.01, 7.22], [-5.75, 3.33, 8.72], [-3.83, 4.44, 9.47], [-3.83, 4.44, 11.82], [-5.75, 5.55, 12.6], [-5.76, 5.54, 14.95], [-5.76, 3.33, 15.73], [-5.76, 3.33, 18.08], [-3.84, 4.43, 18.87], [-3.84, 4.43, 21.22], [-5.76, 5.54, 22.0], [-5.76, 5.54, 24.36], [-5.76, 3.33, 25.14], [-5.78, 3.35, 27.46], [-3.87, 4.43, 28.28], [-3.91, 4.44, 30.64], [-5.8, 5.64, 31.4], [-5.75, 3.33, 7.22], [-11.51, 0.0, 8.72], [-9.59, 1.11, 9.47], [-9.59, 1.11, 11.82], [-11.51, 2.22, 12.6], [-0.0, 2.22, 14.95], [-11.52, -0.0, 15.73], [-11.52, -0.0, 18.08], [-9.6, 1.11, 18.87], [-9.6, 1.11, 21.22], [0.0, 2.22, 22.0], [0.0, 2.22, 24.36], [-11.52, -0.0, 25.14], [-0.02, 0.01, 27.5], [-9.59, 1.09, 28.22], [-9.49, 1.05, 30.55], [-11.19, 2.38, 31.35], [-11.51, 0.01, 7.22], [-1.91, 3.33, 8.72], [-11.51, 4.44, 9.47], [-11.51, 4.44, 11.82], [-1.91, 5.55, 12.6], [-1.92, 5.54, 14.95], [-1.92, 3.33, 15.73], [-1.92, 3.33, 18.08], [-0.0, 4.43, 18.87], [-0.0, 4.43, 21.22], [-1.92, 5.54, 22.0], [-1.92, 5.54, 24.36], [-1.92, 3.33, 25.14], [-1.96, 3.29, 27.52], [-0.06, 4.44, 28.24], [-0.13, 4.52, 30.57], [-2.06, 5.34, 31.73], [-1.91, 3.33, 7.22], [-0.21, 5.28, 53.26], [-3.66, 4.87, 52.8], [-1.28, 0.63, 52.25], [-2.93, 2.65, 51.63], [-2.66, 5.97, 51.63], [-1.22, 4.53, 51.02], [-3.37, 0.12, 50.02], [-0.25, 0.43, 49.83], [-0.39, 3.76, 49.48], [-4.46, 2.89, 49.5], [-1.6, 2.39, 48.64], [-3.31, 1.52, 48.6], [-3.11, 4.85, 48.24], [-0.47, 5.13, 48.0], [-4.16, 0.72, 47.09], [-0.15, 2.65, 46.46], [-11.23, 5.97, 46.46], [-4.15, 4.58, 45.83], [-0.46, 0.15, 44.9], [-3.11, 0.44, 44.68], [-3.31, 3.76, 44.32], [-1.62, 2.9, 44.3], [-4.5, 2.4, 43.45], [-0.43, 1.54, 43.43], [-0.23, 4.86, 43.08], [-3.35, 5.15, 42.85], [-1.28, 0.72, 41.93], [-3.03, 2.65, 41.3], [-2.59, 5.97, 41.3], [-1.27, 4.58, 40.67], [-3.35, 0.15, 39.74], [-0.23, 0.44, 39.51], [-0.43, 3.76, 39.16], [-4.5, 2.9, 39.14], [-1.63, 2.4, 38.33], [-3.31, 1.53, 38.3], [-3.16, 4.82, 37.93], [-0.53, 5.13, 37.65], [-4.26, 0.73, 36.84], [-0.13, 2.71, 36.25], [-11.29, 5.98, 36.13], [-4.21, 4.67, 35.34], [-0.43, 0.35, 34.65], [-3.07, 0.33, 34.62], [-3.25, 3.88, 33.85], [-1.91, 2.73, 34.51], [-4.36, 2.18, 33.09], [-0.87, 1.67, 33.33], [-5.98, 5.28, 53.26], [-9.42, 4.87, 52.8], [-7.04, 0.63, 52.25], [-8.69, 2.65, 51.63], [-8.42, 5.97, 51.63], [-6.98, 4.53, 51.02], [-9.13, 0.12, 50.02], [-6.01, 0.43, 49.83], [-6.15, 3.76, 49.48], [-10.22, 2.89, 49.5], [-7.36, 2.39, 48.64], [-9.07, 1.52, 48.6], [-8.87, 4.85, 48.24], [-6.23, 5.13, 48.0], [-9.92, 0.72, 47.09], [-5.92, 2.65, 46.46], [-5.47, 5.97, 46.46], [-9.91, 4.58, 45.83], [-6.23, 0.15, 44.9], [-8.87, 0.44, 44.68], [-9.07, 3.76, 44.32], [-7.38, 2.9, 44.3], [-10.26, 2.4, 43.45], [-6.19, 1.54, 43.43], [-5.99, 4.86, 43.08], [-9.11, 5.15, 42.85], [-7.04, 0.72, 41.93], [-8.8, 2.65, 41.3], [-8.35, 5.97, 41.3], [-7.03, 4.58, 40.67], [-9.11, 0.15, 39.74], [-5.99, 0.44, 39.51], [-6.19, 3.76, 39.16], [-10.26, 2.9, 39.14], [-7.35, 2.41, 38.21], [-9.04, 1.54, 38.3], [-8.86, 4.9, 37.86], [-6.23, 5.1, 37.7], [-9.96, 0.68, 36.85], [-5.9, 2.69, 36.02], [-5.55, 5.96, 36.16], [-9.96, 4.64, 35.36], [-6.63, 0.37, 35.05], [-9.14, 0.71, 34.38], [-10.09, 4.48, 33.5], [-7.42, 2.01, 32.93], [-10.67, 2.65, 32.97], [-6.11, 0.48, 33.23]], "relaxed_positions_A": [[-7.67, 0.0, 8.72], [-5.75, 1.11, 9.47], [-5.75, 1.11, 11.82], [-7.67, 2.22, 12.6], [-7.68, 2.22, 14.95], [-7.68, 0.0, 15.73], [-7.68, 0.0, 18.08], [-5.76, 1.11, 18.87], [-5.76, 1.11, 21.22], [-7.68, 2.22, 22.0], [-7.68, 2.22, 24.36], [-7.68, 0.0, 25.14], [-7.66, 6.63, 27.46], [-5.73, 1.12, 28.12], [-5.73, 1.08, 30.4], [-7.57, 2.21, 31.35], [-7.67, 0.01, 7.22], [-9.59, 3.33, 8.72], [-7.67, 4.44, 9.47], [-7.67, 4.44, 11.82], [-9.59, 5.55, 12.6], [-9.6, 5.54, 14.95], [-9.6, 3.33, 15.73], [-9.6, 3.33, 18.08], [-7.68, 4.43, 18.87], [-7.68, 4.43, 21.22], [-9.6, 5.54, 22.0], [-9.6, 5.54, 24.36], [-9.6, 3.33, 25.14], [-9.62, 3.33, 27.51], [-7.69, 4.43, 28.29], [-7.7, 4.45, 30.65], [-9.67, 5.48, 31.41], [-9.59, 3.33, 7.22], [-3.83, 0.0, 8.72], [-1.91, 1.11, 9.47], [-1.91, 1.11, 11.82], [-3.83, 2.22, 12.6], [-3.84, 2.22, 14.95], [-3.84, 0.0, 15.73], [-3.84, 0.0, 18.08], [-1.92, 1.11, 18.87], [-1.92, 1.11, 21.22], [-3.84, 2.22, 22.0], [-3.84, 2.22, 24.36], [-3.84, 0.0, 25.14], [-3.77, 6.65, 27.52], [-1.88, 1.12, 28.48], [-1.93, 1.05, 31.01], [-3.99, 2.22, 31.49], [-3.83, 0.01, 7.22], [-5.75, 3.33, 8.72], [-3.83, 4.44, 9.47], [-3.83, 4.44, 11.82], [-5.75, 5.55, 12.6], [-5.76, 5.54, 14.95], [-5.76, 3.33, 15.73], [-5.76, 3.33, 18.08], [-3.84, 4.43, 18.87], [-3.84, 4.43, 21.22], [-5.76, 5.54, 22.0], [-5.76, 5.54, 24.36], [-5.76, 3.33, 25.14], [-5.77, 3.36, 27.46], [-3.86, 4.43, 28.3], [-3.89, 4.44, 30.65], [-5.79, 5.62, 31.42], [-5.75, 3.33, 7.22], [-11.51, 0.0, 8.72], [-9.59, 1.11, 9.47], [-9.59, 1.11, 11.82], [-11.51, 2.22, 12.6], [0.0, 2.22, 14.95], [-11.52, 0.0, 15.73], [-11.52, 0.0, 18.08], [-9.6, 1.11, 18.87], [-9.6, 1.11, 21.22], [0.0, 2.22, 22.0], [0.0, 2.22, 24.36], [-11.52, 0.0, 25.14], [-0.02, 0.02, 27.51], [-9.57, 1.09, 28.23], [-9.48, 1.04, 30.56], [-11.19, 2.37, 31.35], [-11.51, 0.01, 7.22], [-1.91, 3.33, 8.72], [-11.51, 4.44, 9.47], [-11.51, 4.44, 11.82], [-1.91, 5.55, 12.6], [-1.92, 5.54, 14.95], [-1.92, 3.33, 15.73], [-1.92, 3.33, 18.08], [0.0, 4.43, 18.87], [0.0, 4.43, 21.22], [-1.92, 5.54, 22.0], [-1.92, 5.54, 24.36], [-1.92, 3.33, 25.14], [-1.95, 3.3, 27.52], [-0.05, 4.45, 28.24], [-0.14, 4.52, 30.57], [-2.04, 5.36, 31.75], [-1.91, 3.33, 7.22], [-0.21, 5.29, 53.26], [-3.65, 4.87, 52.79], [-1.27, 0.63, 52.25], [-2.93, 2.66, 51.63], [-2.65, 5.97, 51.62], [-1.22, 4.54, 51.02], [-3.37, 0.13, 50.02], [-0.25, 0.44, 49.83], [-0.39, 3.76, 49.48], [-4.45, 2.9, 49.5], [-1.6, 2.4, 48.64], [-3.3, 1.53, 48.6], [-3.1, 4.85, 48.24], [-0.47, 5.13, 48.0], [-4.15, 0.72, 47.09], [-0.15, 2.65, 46.46], [-11.22, 5.98, 46.46], [-4.14, 4.59, 45.83], [-0.46, 0.15, 44.9], [-3.1, 0.44, 44.68], [-3.31, 3.76, 44.32], [-1.61, 2.9, 44.3], [-4.49, 2.4, 43.45], [-0.43, 1.54, 43.43], [-0.23, 4.86, 43.08], [-3.35, 5.15, 42.85], [-1.27, 0.72, 41.93], [-3.03, 2.65, 41.3], [-2.58, 5.98, 41.3], [-1.26, 4.59, 40.67], [-3.34, 0.15, 39.74], [-0.22, 0.44, 39.51], [-0.43, 3.76, 39.16], [-4.49, 2.9, 39.14], [-1.62, 2.4, 38.35], [-3.31, 1.54, 38.3], [-3.16, 4.83, 37.92], [-0.55, 5.14, 37.67], [-4.28, 0.75, 36.86], [-0.14, 2.71, 36.27], [-11.3, 5.97, 36.14], [-4.19, 4.68, 35.38], [-0.44, 0.36, 34.69], [-3.09, 0.37, 34.65], [-3.23, 3.92, 33.84], [-1.91, 2.75, 34.52], [-4.36, 2.22, 33.11], [-0.87, 1.68, 33.35], [-5.97, 5.29, 53.26], [-9.41, 4.87, 52.79], [-7.04, 0.63, 52.25], [-8.69, 2.66, 51.63], [-8.41, 5.97, 51.62], [-6.98, 4.54, 51.02], [-9.13, 0.13, 50.02], [-6.01, 0.44, 49.83], [-6.15, 3.76, 49.48], [-10.21, 2.9, 49.5], [-7.36, 2.4, 48.64], [-9.06, 1.53, 48.6], [-8.87, 4.85, 48.24], [-6.23, 5.13, 48.0], [-9.91, 0.72, 47.09], [-5.91, 2.65, 46.46], [-5.46, 5.98, 46.46], [-9.9, 4.59, 45.83], [-6.22, 0.15, 44.9], [-8.86, 0.44, 44.68], [-9.07, 3.76, 44.32], [-7.37, 2.9, 44.3], [-10.25, 2.4, 43.45], [-6.19, 1.54, 43.43], [-5.99, 4.86, 43.08], [-9.11, 5.15, 42.85], [-7.03, 0.72, 41.93], [-8.79, 2.65, 41.3], [-8.34, 5.98, 41.3], [-7.02, 4.59, 40.67], [-9.1, 0.15, 39.74], [-5.98, 0.44, 39.51], [-6.19, 3.76, 39.16], [-10.25, 2.9, 39.14], [-7.35, 2.41, 38.2], [-9.03, 1.55, 38.29], [-8.86, 4.9, 37.86], [-6.24, 5.11, 37.72], [-9.97, 0.68, 36.87], [-5.92, 2.7, 35.97], [-5.55, 5.96, 36.17], [-9.98, 4.62, 35.37], [-6.64, 0.37, 35.07], [-9.15, 0.72, 34.41], [-10.11, 4.48, 33.51], [-7.4, 2.0, 32.97], [-10.69, 2.64, 32.97], [-6.14, 0.42, 33.25]], "largest_force_eV_per_A": 0.031}, "notes_on_the_results": {"warnings": ["Alone, the slab of Si has states deep in its gap, as a face that isn't fully reconstructed does. Its bare levels, the dipole and the work may therefore be far from a real surface's, and so may the line-up where the crystals hardly bond.", "The joined cell has rearranged, moving an atom of O in BaZnO₂ by 1.4 Å, and another search could end elsewhere.", "The crystals have begun to react or mix, and the values include that. These atoms have lost at least half of their shortest bonds to their own crystal, and are bonded to the other: 2 O of BaZnO₂ (from Zn to Si)."]}, "run_times": ["structure search with the learned potential PET-MAD and D3 (198 atoms): 450 s on 16 vCPUs (AMD EPYC).", "r²SCAN+rVV10 potentials and edges of a bulk crystal in our DFT code, 2 runs (2 to 12 atoms): 5 to 10 s each on 16 vCPUs (Intel Xeon).", "HSE06 band edges of a bulk crystal in our DFT code, 2 runs (2 to 12 atoms): 6 to 13 s each on 16 vCPUs (AMD EPYC, Intel Xeon).", "r²SCAN+rVV10 relaxation of a slab in our DFT code, 7 runs (96 to 198 atoms): 115 to 1,224 s each on 16 vCPUs (AMD EPYC).", "r²SCAN+rVV10 single point of a slab in our DFT code, 7 runs (96 to 198 atoms): 39 to 329 s each on 16 vCPUs (AMD EPYC)."]}